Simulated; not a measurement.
{"material": "P-3m1 CaMg₂As₂(0001) on C2/c MgGeO₃(110)", "family": "junctions of semiconductors and insulators", "design": {"substrate": "MgGeO3", "film": "CaMg2As2", "fit": 1}, "method": "One abrupt interface between two stoichiometric slabs in vacuum, at 0 K, with the film strained to the substrate. Indices are on the axes of each space group's standard setting. Each crystal was relaxed beforehand in r²SCAN+rVV10 in VASP. The learned potential PET-MAD ranked its faces and endings, and with D3 chose the arrangement, and but for magnetic metals and some other magnets set the film's thinning and inner displacements and each slab's far face, which DFT holds as they are. r²SCAN+rVV10 in our DFT code (PAW, 480 eV, dipole correction) relaxed up to 6 Å on each side of the interface, and the same atoms of each slab alone, for up to three pairs of endings. The values are those of the pair with the highest work of separation less the cost of its two cuts, which is the potential's less what the bare slabs gain in DFT. Band edges are those of the unstrained bulk crystals in HSE06, plus any spin–orbit shift from r²SCAN in VASP, lined up by the atoms' potentials in each slab's middle, and followed to the interface along any field there.", "check_against_measurements": {"summary": "The valence offsets were compared with published measurements on 103 pairs, whatever face was measured, and the conduction offsets on 40, many of them derived from measured gaps. They were 0.91 and 0.93 eV off (root mean square). Half of the valence offsets were within 0.38 eV, but 19 missed by over 1 eV, and the worst by 3.9 eV. Sorted afterwards, those with a face that is said to be made neutral by a partly filled plane, or with a warning of a field, did no better than predicting no change, and those with a gap of over 6 eV were about 1.2 eV off. The work and the dipole are unchecked. About a fifth of the library was added after this comparison: most of its magnets, ordered alloys and semimetals, every crystal of over 24 atoms, and those with Pr, Nd or a noble gas.", "properties": {"valence offset": {"bar": "missed, with a mean error in a change of 0.92 eV, against a bar of 0.35 and 1.76 for predicting no change", "least_change_taken_as_resolved": "0.95 eV"}, "conduction offset": {"bar": "missed, with a mean error in a change of 0.70 eV, against a bar of 0.35 and 1.42 for predicting no change", "least_change_taken_as_resolved": "0.95 eV"}}}, "warnings": ["Nothing tests how far the two crystals would react in time, or whether this interface could be grown. Other faces, endings or oxygen contents can give very different values."], "caution": "Some of these results are doubtful; see the notes after them.", "substrate": {"formula": "MgGeO3", "space_group": "C2/c", "lattice_lengths_A": [9.559, 8.865, 5.145], "face": "(110)", "cells_in_the_ending": 1, "outer_planes_before_relaxing": "O, MgO at 0.6 Å, GeO at 1.2 Å, MgO at 1.6 Å", "on_the_relaxed_bare_face": "each element's outermost atom lies at a depth of 0.0 Å for O, 0.7 Å for Mg and 1.0 Å for Ge", "hse06_gap_eV": 4.59, "r2scan_rvv10_gap_without_spin_orbit_coupling_eV": 3.4, "spin_orbit_coupling_included": true, "bare_ionisation_energy_eV": 8.17, "bare_electron_affinity_eV": 3.58}, "film": {"formula": "CaMg2As2", "space_group": "P-3m1", "lattice_lengths_A": [4.335, 4.335, 7.099], "face": "(0001)", "cells_in_the_ending": 1, "outer_planes_before_relaxing": "Mg, As at 0.8 Å, Ca at 2.6 Å", "on_the_relaxed_bare_face": "each element's outermost atom lies at a depth of 0.0 Å for Mg, 0.6 Å for As and 2.4 Å for Ca", "note": "The lattice lengths are the unstrained crystal's, and the bare levels the strained film's.", "hse06_gap_eV": 1.84, "r2scan_rvv10_gap_without_spin_orbit_coupling_eV": 1.64, "spin_orbit_coupling_included": true, "bare_ionisation_energy_eV": 4.05, "bare_electron_affinity_eV": 2.21}, "fit": "6 cells of CaMg₂As₂(0001) on 3 of MgGeO₃(110), with [11-20] along [1-1-2], in 99.7 Å² and 270 atoms; the film is strained by +3.5% and −1.3% in the plane and −0.5% along its normal", "values": {"valence_offset_eV": 4.16, "conduction_offset_eV": 1.42, "work_of_separation_J_per_m2": 0.81, "shortest_distance_across_A": 1.97, "interface_dipole_eV": 0.05, "alignment": "staggered (type II), with the lower conduction edge in MgGeO₃ and the higher valence edge in CaMg₂As₂"}, "standard_errors": {"valence_offset_eV": 0.2, "conduction_offset_eV": 0.2, "interface_dipole_eV": 0.2}, "definitions": {"valence_offset_eV": "The film's valence edge less the substrate's.", "conduction_offset_eV": "The film's conduction edge less the substrate's.", "work_of_separation_J_per_m2": "The energy to part the interface into two relaxed slabs, with the film still strained.", "shortest_distance_across_A": "The shortest distance between an atom of the substrate and one of the film.", "interface_dipole_eV": "How far joining raises the film's levels against the substrate's, from where a common vacuum level puts them.", "standard_errors": "Rough allowances for tied endings, a field in a slab, charge in r²SCAN's bands or a semimetal's gap on the k-mesh. They aren't statistical, and leave out the method's own error."}, "search": ["the learned potential PET-MAD, with D3's dispersion, relaxed 32 placings, and has a work of separation of 0.81 J/m² for this one", "MgGeO₃ ends, before relaxing and in one cell of its face, in O, MgO at 0.6 Å, GeO at 1.2 Å, MgO at 1.6 Å", "CaMg₂As₂ ends, before relaxing and in one cell of its face, in Mg, As at 0.8 Å, Ca at 2.6 Å"], "other_endings": [], "bonding": "shortest distance across 1.97 Å (Mg–O, the film's atom first); contacts within 1.17 times their covalent radii and 0.7 Å of both atoms' shortest: Mg–O 6.0 per nm² at 1.97–2.35 Å, Mg–Mg 1.0 per nm² at 2.78 Å, As–Mg 3.0 per nm² at 2.83–3.02 Å", "structure": {"cell_A": [[-6.012, 6.461, 0.0], [-9.424, -6.461, 0.0], [0.0, 0.0, 53.76]], "symbols": "O Mg O Ge O Mg O O Ge O O Ge O O Mg O Ge O Mg O O Mg O Ge O Mg O O Ge O O Ge O O Mg O Ge O Mg O O Mg O Ge O Mg O O Ge O O Ge O O Mg O Ge O Mg O O Mg O Ge O Mg O O Ge O O Ge O O Mg O Ge O Mg O O Mg O Ge O Mg O O Ge O O Ge O O Mg O Ge O Mg O O Mg O Ge O Mg O O Ge O O Ge O O Mg O Ge O Mg O O Mg O Ge O Mg O O Ge O O Ge O O Mg O Ge O Mg O O Mg O Ge O Mg O O Ge O O Ge O O Mg O Ge O Mg O O Mg O Ge O Mg O O Ge O O Ge O O Mg O Ge O Mg O Mg As Ca As Mg Mg As Ca As Mg Mg As Ca As Mg Mg As Ca As Mg Mg As Ca As Mg Mg As Ca As Mg Mg As Ca As Mg Mg As Ca As Mg Mg As Ca As Mg Mg As Ca As Mg Mg As Ca As Mg Mg As Ca As Mg Mg As Ca As Mg Mg As Ca As Mg Mg As Ca As Mg Mg As Ca As Mg Mg As Ca As Mg Mg As Ca As Mg", "substrate_atoms": 180, "positions_from_the_learned_potential_A": [[-0.71, -0.14, 6.97], [-6.56, 1.53, 7.63], [-7.31, 3.43, 7.61], [-6.63, 4.98, 8.0], [-8.28, 1.02, 8.33], [-8.94, 2.86, 8.76], [-4.04, -1.76, 8.58], [-5.54, 1.97, 9.27], [-3.2, -0.35, 9.36], [-1.51, -1.0, 9.56], [-7.99, 2.82, 10.58], [-6.3, 2.24, 10.77], [-9.06, -0.06, 10.89], [-4.57, -2.8, 11.45], [-6.48, 5.56, 11.52], [-6.4, 0.99, 11.97], [-8.89, 3.4, 12.02], [-8.14, 4.87, 12.43], [-8.17, 0.2, 12.73], [-8.98, 2.1, 13.15], [-4.77, -0.58, 13.48], [-5.59, 1.31, 13.91], [-6.48, 3.11, 14.2], [-4.87, -1.88, 14.64], [-7.35, 0.52, 14.65], [-8.17, 2.4, 15.06], [-3.17, -2.15, 15.2], [-9.85, 1.5, 15.72], [-2.3, -0.72, 15.87], [-6.61, 5.17, 16.11], [-7.15, 2.42, 16.97], [-5.45, 1.85, 17.21], [-3.05, -0.37, 17.37], [-9.73, 3.29, 17.89], [-4.73, -1.26, 18.03], [-5.54, 0.62, 18.44], [-8.02, 3.01, 18.45], [-7.27, 4.49, 18.88], [-2.15, -0.18, 19.18], [-8.12, 1.72, 19.6], [-3.91, -0.96, 19.93], [-9.87, 0.93, 20.36], [-5.63, 2.71, 20.63], [-4.02, -2.26, 21.06], [-6.5, 0.14, 21.14], [-7.32, 2.02, 21.5], [-8.34, 3.93, 21.66], [-9.01, 1.17, 22.23], [-7.46, 5.34, 22.32], [-4.91, -1.68, 22.53], [-6.3, 2.08, 23.42], [-9.77, 1.48, 23.73], [-2.16, -0.9, 23.87], [-8.94, 2.96, 24.43], [-3.99, -1.62, 24.35], [-9.86, 0.14, 24.81], [-7.18, 2.73, 24.86], [-6.17, 4.05, 25.28], [-1.03, -0.63, 25.5], [-7.32, 1.51, 26.05], [-11.0, -0.14, 6.97], [-10.83, -4.93, 7.63], [-11.59, -3.03, 7.61], [-10.91, -1.48, 8.0], [-3.13, 1.02, 8.33], [-3.79, 2.86, 8.76], [-4.91, 4.7, 8.58], [-9.82, -4.49, 9.27], [-13.49, -0.35, 9.36], [-11.8, -1.0, 9.56], [-2.85, 2.82, 10.58], [-10.58, -4.22, 10.77], [-3.92, -0.06, 10.89], [-5.44, 3.66, 11.45], [-10.76, -0.9, 11.52], [-1.26, 0.99, 11.97], [-3.75, 3.4, 12.02], [-12.42, -1.6, 12.43], [-3.02, 0.2, 12.73], [-3.84, 2.1, 13.15], [-5.64, 5.88, 13.48], [-9.87, -5.15, 13.91], [-10.76, -3.35, 14.2], [-5.73, 4.58, 14.64], [-2.2, 0.52, 14.65], [-3.02, 2.4, 15.06], [-4.03, 4.31, 15.2], [-4.7, 1.5, 15.72], [-12.59, -0.72, 15.87], [-10.88, -1.29, 16.11], [-11.43, -4.04, 16.97], [-9.73, -4.61, 17.21], [-13.34, -0.37, 17.37], [-4.58, 3.29, 17.89], [-5.59, 5.2, 18.03], [-9.82, -5.84, 18.44], [-2.88, 3.01, 18.45], [-11.55, -1.97, 18.88], [-12.44, -0.18, 19.18], [-2.97, 1.72, 19.6], [-14.2, -0.96, 19.93], [-4.73, 0.93, 20.36], [-9.9, -3.75, 20.65], [-4.88, 4.18, 21.03], [-1.34, 0.14, 21.15], [-2.16, 2.02, 21.52], [-12.63, -2.53, 21.68], [-3.83, 1.15, 22.21], [-11.7, -1.12, 22.32], [-5.76, 4.76, 22.49], [-10.52, -4.39, 23.5], [-4.59, 1.47, 23.7], [-12.35, -0.91, 23.89], [-3.67, 2.82, 24.51], [-4.68, 4.76, 24.22], [-4.8, 0.15, 24.78], [-11.38, -3.98, 25.04], [-10.54, -2.52, 25.59], [-11.54, -0.5, 25.67], [-1.91, 1.06, 26.01], [-5.85, -0.14, 6.97], [-11.7, 1.53, 7.63], [-6.44, -3.03, 7.61], [-5.77, -1.48, 8.0], [-13.42, 1.02, 8.33], [-8.07, -3.6, 8.76], [-9.19, -1.76, 8.58], [-10.68, 1.97, 9.27], [-8.35, -0.35, 9.36], [-6.66, -1.0, 9.56], [-7.13, -3.64, 10.58], [-11.45, 2.24, 10.77], [-14.21, -0.06, 10.89], [-9.71, -2.8, 11.45], [-5.61, -0.9, 11.52], [-11.55, 0.99, 11.97], [-8.03, -3.06, 12.02], [-7.27, -1.6, 12.43], [-13.31, 0.2, 12.73], [-8.12, -4.36, 13.15], [-9.92, -0.58, 13.48], [-10.74, 1.31, 13.91], [-5.62, -3.35, 14.2], [-10.01, -1.88, 14.64], [-12.49, 0.52, 14.65], [-7.3, -4.06, 15.06], [-8.31, -2.15, 15.2], [-8.98, -4.96, 15.72], [-7.44, -0.72, 15.87], [-5.74, -1.29, 16.11], [-6.29, -4.04, 16.97], [-10.6, 1.85, 17.21], [-8.19, -0.37, 17.37], [-8.86, -3.17, 17.89], [-9.87, -1.26, 18.03], [-10.69, 0.62, 18.44], [-7.16, -3.45, 18.45], [-6.41, -1.97, 18.88], [-7.3, -0.18, 19.18], [-7.25, -4.74, 19.6], [-9.05, -0.96, 19.93], [-9.0, -5.53, 20.36], [-10.77, 2.72, 20.66], [-9.14, -2.28, 21.04], [-11.63, 0.14, 21.15], [-12.45, 2.04, 21.51], [-7.46, -2.53, 21.67], [-8.08, -5.3, 22.19], [-6.61, -1.1, 22.34], [-10.02, -1.72, 22.52], [-11.43, 2.2, 23.55], [-8.81, -4.99, 23.7], [-7.37, -0.84, 23.86], [-8.01, -3.54, 24.46], [-9.1, -1.7, 24.33], [-14.85, 0.11, 24.74], [-6.32, -3.77, 25.05], [-5.61, -2.26, 25.63], [-6.58, -0.25, 25.58], [-12.37, 1.28, 26.01], [-4.11, 0.54, 46.79], [-1.72, -0.21, 46.19], [-3.5, -1.97, 44.36], [-4.13, 0.57, 42.63], [-1.73, -0.18, 41.82], [-4.13, 0.57, 39.92], [-1.73, -0.18, 39.11], [-3.5, -1.96, 37.34], [-4.13, 0.57, 35.57], [-1.73, -0.18, 34.75], [-4.13, 0.57, 32.85], [-1.74, -0.17, 32.08], [-3.45, -1.91, 30.32], [-4.4, 0.65, 28.59], [-2.01, 0.42, 27.9], [-9.39, -4.84, 46.79], [-13.01, 0.87, 46.19], [-5.37, 5.57, 44.36], [-9.41, -4.82, 42.63], [-13.02, 0.9, 41.82], [-9.41, -4.81, 39.92], [-13.02, 0.9, 39.11], [-5.37, 5.58, 37.34], [-9.41, -4.81, 35.57], [-13.02, 0.9, 34.75], [-9.41, -4.81, 32.85], [-13.01, 0.88, 32.07], [-5.44, 5.67, 30.19], [-9.39, -4.71, 28.78], [-13.03, 1.09, 27.86], [-11.26, 2.69, 46.79], [-8.87, 1.95, 46.19], [-10.65, 0.19, 44.36], [-11.27, 2.72, 42.63], [-8.88, 1.98, 41.82], [-11.28, 2.72, 39.92], [-8.88, 1.98, 39.11], [-10.65, 0.2, 37.34], [-11.28, 2.72, 35.57], [-8.88, 1.98, 34.75], [-11.28, 2.72, 32.85], [-8.86, 1.96, 32.07], [-10.58, 0.08, 30.2], [-11.02, 2.53, 28.84], [-8.58, 1.88, 27.63], [-7.12, 3.77, 46.79], [-4.72, 3.02, 46.19], [-6.5, 1.26, 44.36], [-7.13, 3.8, 42.63], [-4.73, 3.05, 41.82], [-7.13, 3.8, 39.92], [-4.74, 3.05, 39.11], [-6.5, 1.27, 37.34], [-7.13, 3.8, 35.57], [-4.73, 3.05, 34.75], [-7.13, 3.8, 32.85], [-4.76, 3.07, 32.04], [-6.55, 1.14, 30.36], [-7.36, 4.24, 28.28], [-5.04, 3.17, 27.8], [-12.4, -1.61, 46.79], [-10.0, -2.36, 46.19], [-2.36, 2.34, 44.36], [-12.41, -1.59, 42.63], [-10.01, -2.33, 41.82], [-12.41, -1.58, 39.92], [-10.02, -2.33, 39.11], [-2.36, 2.35, 37.34], [-12.41, -1.58, 35.57], [-10.01, -2.33, 34.75], [-12.41, -1.58, 32.85], [-10.02, -2.32, 32.06], [-2.42, 2.47, 30.32], [-12.47, -1.53, 28.17], [-10.0, -2.47, 27.64], [-8.26, -0.54, 46.79], [-5.86, -1.28, 46.19], [-7.64, -3.04, 44.36], [-8.27, -0.51, 42.63], [-5.87, -1.25, 41.82], [-8.27, -0.51, 39.92], [-5.87, -1.25, 39.11], [-7.64, -3.03, 37.34], [-8.27, -0.51, 35.57], [-5.87, -1.25, 34.75], [-8.27, -0.51, 32.85], [-5.88, -1.25, 32.09], [-7.58, -3.03, 30.3], [-8.07, -0.74, 28.19], [-5.59, -1.72, 27.78]], "relaxed_positions_A": [[-0.71, -0.14, 6.97], [-6.56, 1.53, 7.63], [-7.31, 3.43, 7.61], [-6.63, 4.98, 8.0], [-8.28, 1.02, 8.33], [-8.94, 2.86, 8.76], [-4.04, -1.76, 8.58], [-5.54, 1.97, 9.27], [-3.2, -0.35, 9.36], [-1.51, -1.0, 9.56], [-7.99, 2.82, 10.58], [-6.3, 2.24, 10.77], [-9.06, -0.06, 10.89], [-4.57, -2.8, 11.45], [-6.48, 5.56, 11.52], [-6.4, 0.99, 11.97], [-8.89, 3.4, 12.02], [-8.14, 4.87, 12.43], [-8.17, 0.2, 12.73], [-8.98, 2.1, 13.15], [-4.77, -0.58, 13.48], [-5.59, 1.31, 13.91], [-6.48, 3.11, 14.2], [-4.87, -1.88, 14.64], [-7.35, 0.52, 14.65], [-8.17, 2.4, 15.06], [-3.17, -2.15, 15.2], [-9.85, 1.5, 15.72], [-2.3, -0.72, 15.87], [-6.61, 5.17, 16.11], [-7.15, 2.42, 16.97], [-5.45, 1.85, 17.21], [-3.05, -0.37, 17.37], [-9.73, 3.29, 17.89], [-4.73, -1.26, 18.03], [-5.54, 0.62, 18.44], [-8.02, 3.01, 18.45], [-7.27, 4.49, 18.88], [-2.15, -0.18, 19.18], [-8.12, 1.72, 19.6], [-3.91, -0.96, 19.93], [-9.87, 0.93, 20.36], [-5.63, 2.72, 20.61], [-4.01, -2.26, 21.08], [-6.49, 0.14, 21.13], [-7.31, 2.02, 21.52], [-8.32, 3.94, 21.64], [-9.01, 1.18, 22.2], [-7.44, 5.34, 22.34], [-4.89, -1.67, 22.54], [-6.3, 2.11, 23.41], [-9.76, 1.49, 23.72], [-2.1, -0.94, 23.91], [-8.93, 2.98, 24.39], [-3.97, -1.61, 24.41], [-9.86, 0.16, 24.8], [-7.18, 2.74, 24.87], [-6.06, 3.97, 25.38], [-0.99, -0.66, 25.6], [-7.36, 1.5, 26.03], [-11.0, -0.14, 6.97], [-10.83, -4.93, 7.63], [-11.59, -3.03, 7.61], [-10.91, -1.48, 8.0], [-3.13, 1.02, 8.33], [-3.79, 2.86, 8.76], [-4.91, 4.7, 8.58], [-9.82, -4.49, 9.27], [-13.49, -0.35, 9.36], [-11.8, -1.0, 9.56], [-2.85, 2.82, 10.58], [-10.58, -4.22, 10.77], [-3.92, -0.06, 10.89], [-5.44, 3.66, 11.45], [-10.76, -0.9, 11.52], [-1.26, 0.99, 11.97], [-3.75, 3.4, 12.02], [-12.42, -1.6, 12.43], [-3.02, 0.2, 12.73], [-3.84, 2.1, 13.15], [-5.64, 5.88, 13.48], [-9.87, -5.15, 13.91], [-10.76, -3.35, 14.2], [-5.73, 4.58, 14.64], [-2.2, 0.52, 14.65], [-3.02, 2.4, 15.06], [-4.03, 4.31, 15.2], [-4.7, 1.5, 15.72], [-12.59, -0.72, 15.87], [-10.88, -1.29, 16.11], [-11.43, -4.04, 16.97], [-9.73, -4.61, 17.21], [-13.34, -0.37, 17.37], [-4.58, 3.29, 17.89], [-5.59, 5.2, 18.03], [-9.82, -5.84, 18.44], [-2.88, 3.01, 18.45], [-11.55, -1.97, 18.88], [-12.44, -0.18, 19.18], [-2.97, 1.72, 19.6], [-14.2, -0.96, 19.93], [-4.73, 0.93, 20.36], [-9.9, -3.74, 20.62], [-4.87, 4.18, 21.04], [-1.34, 0.13, 21.14], [-2.13, 2.02, 21.54], [-12.61, -2.53, 21.65], [-3.83, 1.16, 22.18], [-11.69, -1.12, 22.31], [-5.74, 4.76, 22.5], [-10.51, -4.39, 23.47], [-4.59, 1.49, 23.68], [-12.34, -0.88, 23.87], [-3.65, 2.84, 24.45], [-4.65, 4.77, 24.26], [-4.8, 0.16, 24.74], [-11.39, -3.98, 25.02], [-10.56, -2.51, 25.55], [-11.53, -0.49, 25.68], [-1.93, 1.06, 25.97], [-5.85, -0.14, 6.97], [-11.7, 1.53, 7.63], [-6.44, -3.03, 7.61], [-5.77, -1.48, 8.0], [-13.42, 1.02, 8.33], [-8.07, -3.6, 8.76], [-9.19, -1.76, 8.58], [-10.68, 1.97, 9.27], [-8.35, -0.35, 9.36], [-6.66, -1.0, 9.56], [-7.13, -3.64, 10.58], [-11.45, 2.24, 10.77], [-14.21, -0.06, 10.89], [-9.71, -2.8, 11.45], [-5.61, -0.9, 11.52], [-11.55, 0.99, 11.97], [-8.03, -3.06, 12.02], [-7.27, -1.6, 12.43], [-13.31, 0.2, 12.73], [-8.12, -4.36, 13.15], [-9.92, -0.58, 13.48], [-10.74, 1.31, 13.91], [-5.62, -3.35, 14.2], [-10.01, -1.88, 14.64], [-12.49, 0.52, 14.65], [-7.3, -4.06, 15.06], [-8.31, -2.15, 15.2], [-8.98, -4.96, 15.72], [-7.44, -0.72, 15.87], [-5.74, -1.29, 16.11], [-6.29, -4.04, 16.97], [-10.6, 1.85, 17.21], [-8.19, -0.37, 17.37], [-8.86, -3.17, 17.89], [-9.87, -1.26, 18.03], [-10.69, 0.62, 18.44], [-7.16, -3.45, 18.45], [-6.41, -1.97, 18.88], [-7.3, -0.18, 19.18], [-7.25, -4.74, 19.6], [-9.05, -0.96, 19.93], [-9.0, -5.53, 20.36], [-10.77, 2.73, 20.64], [-9.12, -2.28, 21.06], [-11.62, 0.14, 21.13], [-12.43, 2.04, 21.54], [-7.44, -2.52, 21.65], [-8.09, -5.29, 22.18], [-6.59, -1.09, 22.35], [-10.01, -1.72, 22.52], [-11.43, 2.2, 23.52], [-8.81, -5.0, 23.7], [-7.36, -0.81, 23.85], [-8.01, -3.53, 24.43], [-9.08, -1.67, 24.38], [-14.86, 0.09, 24.73], [-6.32, -3.76, 25.04], [-5.6, -2.26, 25.6], [-6.55, -0.23, 25.6], [-12.41, 1.27, 25.97], [-4.18, 0.54, 46.77], [-1.78, -0.21, 46.18], [-3.56, -1.97, 44.35], [-4.19, 0.56, 42.62], [-1.79, -0.18, 41.81], [-4.19, 0.57, 39.91], [-1.79, -0.18, 39.1], [-3.56, -1.96, 37.33], [-4.19, 0.57, 35.55], [-1.79, -0.18, 34.74], [-4.19, 0.57, 32.84], [-1.8, -0.17, 32.04], [-3.52, -1.94, 30.31], [-4.57, 0.76, 28.38], [-2.13, 0.48, 27.85], [-9.46, -4.85, 46.77], [-13.07, 0.87, 46.18], [-5.43, 5.57, 44.35], [-9.47, -4.82, 42.62], [-13.08, 0.9, 41.81], [-9.47, -4.82, 39.91], [-13.08, 0.9, 39.1], [-5.43, 5.58, 37.33], [-9.47, -4.82, 35.55], [-13.08, 0.9, 34.74], [-9.47, -4.82, 32.84], [-13.07, 0.87, 32.03], [-5.52, 5.66, 30.14], [-9.46, -4.72, 28.72], [-13.1, 1.09, 27.8], [-11.32, 2.69, 46.77], [-8.93, 1.94, 46.18], [-10.71, 0.18, 44.35], [-11.34, 2.72, 42.62], [-8.94, 1.97, 41.81], [-11.34, 2.72, 39.91], [-8.94, 1.97, 39.1], [-10.71, 0.19, 37.33], [-11.34, 2.72, 35.55], [-8.94, 1.97, 34.74], [-11.34, 2.72, 32.84], [-8.92, 1.96, 32.03], [-10.66, 0.1, 30.21], [-11.08, 2.51, 28.75], [-8.68, 1.85, 27.56], [-7.18, 3.77, 46.77], [-4.78, 3.02, 46.18], [-6.57, 1.26, 44.35], [-7.19, 3.8, 42.62], [-4.8, 3.05, 41.81], [-7.2, 3.8, 39.91], [-4.8, 3.05, 39.1], [-6.56, 1.27, 37.33], [-7.19, 3.8, 35.55], [-4.8, 3.05, 34.74], [-7.2, 3.8, 32.84], [-4.82, 3.07, 32.0], [-6.58, 1.12, 30.34], [-7.55, 4.33, 28.1], [-5.22, 3.26, 27.46], [-12.46, -1.62, 46.77], [-10.06, -2.36, 46.18], [-2.42, 2.34, 44.35], [-12.47, -1.59, 42.62], [-10.08, -2.33, 41.81], [-12.48, -1.59, 39.91], [-10.08, -2.33, 39.1], [-2.42, 2.35, 37.33], [-12.48, -1.59, 35.55], [-10.08, -2.33, 34.74], [-12.48, -1.59, 32.84], [-10.08, -2.32, 32.03], [-2.5, 2.48, 30.28], [-12.57, -1.54, 28.09], [-10.07, -2.49, 27.61], [-8.32, -0.54, 46.77], [-5.92, -1.29, 46.18], [-7.7, -3.05, 44.35], [-8.33, -0.51, 42.62], [-5.93, -1.26, 41.81], [-8.33, -0.51, 39.91], [-5.94, -1.26, 39.1], [-7.7, -3.04, 37.33], [-8.33, -0.51, 35.55], [-5.93, -1.26, 34.74], [-8.33, -0.51, 32.84], [-5.93, -1.26, 32.05], [-7.64, -3.05, 30.28], [-8.13, -0.77, 28.11], [-5.6, -1.71, 27.75]], "largest_force_eV_per_A": 0.046}, "notes_on_the_results": {"warnings": ["In r²SCAN's narrower gaps the two crystals' bands overlap, so charge that passes between them may make the offsets too small."]}, "run_times": ["structure search with the learned potential PET-MAD and D3 (270 atoms): 767 s on 16 vCPUs (AMD EPYC).", "r²SCAN+rVV10 potentials and edges of a bulk crystal in our DFT code, 2 runs (5 to 20 atoms): 7 to 8 s each on 16 vCPUs (AMD EPYC).", "HSE06 band edges of a bulk crystal in our DFT code, 2 runs (5 to 20 atoms): 8 to 10 s each on 16 vCPUs (AMD EPYC).", "r²SCAN+rVV10 relaxation of a slab in our DFT code, 3 runs (90 to 270 atoms): 85 to 773 s each on 16 vCPUs (AMD EPYC, Intel Xeon).", "r²SCAN+rVV10 single point of a slab in our DFT code, 3 runs (90 to 270 atoms): 135 to 556 s each on 16 vCPUs (AMD EPYC, Intel Xeon)."]}